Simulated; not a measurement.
{"property": "nucleation of a metal on a surface: a small cluster, flat against heaped", "metal": "Bi", "atoms": 4, "substrate": "bare RuAl(110)", "series": ["Bi clusters on bare RuAl(110), by the number of atoms", "Clusters of 4 atoms on bare RuAl(110), by the metal", "Clusters of 4 Bi atoms, by the substrate"], "slab": "The slab was cut from the bulk crystal, with 4 atomic layers. The lowest 2 are held at the bulk's places. Its cell has 64 atoms. In r²SCAN+rVV10 this slab is slightly lower with weak magnetic moments, which may be an artefact of the functional.", "method": "Plane-wave PAW DFT, with a dipole correction, a 3×3 k-mesh and 0.15 eV of Gaussian smearing, from which the energies are extrapolated to none. PBEsol (cutoff 420 eV) chose the structures. r²SCAN+rVV10 (450 eV) and RPBE (420 eV) relaxed those again wherever they give a value, with no wider search. All are on r²SCAN+rVV10's lattice. In the DFT code each final energy had a search for lower electronic states with collinear spins, which doesn't try every magnetic order. There is no spin–orbit, zero-point or thermal term, and no vibrations were calculated. The free atom is in each method's lowest state, which needn't be the real atom's.", "search": "The learned potentials PET-MAD-S v1.6.0 and PET-OMat-S v1.0.0 (with D3) and a third one relaxed 506 random, grown and altered starts, and any that split or came within 4.3 Å of its periodic image was dropped. PBEsol at 420 eV on a 2×2 k-mesh shifted off Γ began to relax 14 of their low structures, and went on with 5, of which 2 had the full settings. A potential also chose some of the relaxations' steps, but every structure here ends on DFT's own forces (at most 0.06 eV/Å, or 0.08 in the other relaxed methods).", "definitions": "A cluster is heaped if an atom sits on top of others, or stands over 1.2 Å above one and clearly further from the slab, so an upright one counts. Any other is called flat, and can be tilted, puckered or even three-dimensional. Either may be a saddle. One under which a bond of the slab has parted counts apart, as reacted. Reactions, alloying and defects weren't searched for. But for their difference, the energies are of the lower of flat and heaped, and a positive binding is a gain.", "known_errors": "This method missed our own marks against measurements. In r²SCAN+rVV10, dimers' binding on metals had a median error of 47% (0.09 eV; always guessing the measured median gives 34%), too strong in 6 of 14, with the right sign in 10 of 11 changes over 0.1 eV. Lone atoms' binding, nearly all on metals, had a median error of 26% (0.53 eV; always guessing the measured median gives 15%), too strong in 21 of 26, with the right sign in 48 of 62 changes over 0.1 eV. Whether the flat cluster of six is the lower gave the observed wetting in 50 of 59 pairs, and wrongly said 'wets' in 9 and 'does not wet' in 0, while guessing that metals alone are wetted gets 50. No nitride, silica or passivated face was among these. A search of twice the effort from another seed, on 25 random pairs of this sort, ended over 0.1 eV lower for 8 of 129 structures and as much higher for 1 (by at most 1.2 eV, or 11% of that one's binding against free atoms). It found 6 forms that the first hadn't, and missed 3. With a denser mesh (and a metal one layer thicker) or a wider sheet, the binding per atom of 12 clusters of four against free atoms moved by at most 0.09 eV (2%). Heaped less flat moved by at most 0.11 eV (10% of its mean size), but for one case whose new search missed the lowest heap, by 2.0 eV.", "doubts": ["Some of these results are doubtful; see the notes after them."], "energies_eV": {"binding per atom, against lone adatoms": {"PBEsol": 0.1, "r²SCAN+rVV10": 0.08, "RPBE": 0.06}, "binding of the last atom, against a lone adatom": {"PBEsol": 0.23, "r²SCAN+rVV10": 0.2, "RPBE": 0.17}, "binding per atom, against free atoms": {"PBEsol": 4.3, "r²SCAN+rVV10": 3.94, "RPBE": 3.29}, "binding against two clusters, of 2 and 2 atoms": {"PBEsol": 0.18, "r²SCAN+rVV10": 0.22, "RPBE": 0.16}}, "agreement_on_the_sign": {"binding per atom, against lone adatoms": "all 3 methods agree"}, "forms_not_found": {"heaped": "Of the heaped structures that PBEsol followed, 3 became flat."}, "structures_in_PBEsol": {"surface_cell_ang": [[11.91, 0.0], [-5.95, 8.42]], "flat": {"shape": "planar", "raised_atoms": 0, "distances_between_neighbours_ang": [3.34, 3.34, 3.39, 3.39], "each_atom's_nearest_in_the_slab_ang": ["Ru 2.70, Ru 2.78, Al 2.91", "Ru 2.70, Ru 2.78, Al 2.91", "Ru 2.70, Ru 2.78, Al 2.91", "Ru 2.70, Ru 2.78, Al 2.91"], "heights_over_the_clean_slab's_highest_atom_but_H_ang": [2.28, 2.28, 2.28, 2.28], "largest_move_of_a_slab_atom_but_H_ang": 0.15, "bader_charge_e": 0.26, "atoms'_Hirshfeld_moments_muB": [0.0, 0.0, 0.0, 0.0], "moment_of_the_cell_muB": 0.0, "work_function_eV": 4.27, "binding_within_the_cluster_lifted_off_and_frozen_eV": 5.91, "binding_of_that_frozen_cluster_to_the_slab_eV": 11.29, "distance_to_its_periodic_image_ang": 5.7, "atoms_from_its_middle_ang": ["Bi 1.70 -1.67 0.00", "Bi 1.69 1.67 0.00", "Bi -1.70 1.67 0.00", "Bi -1.69 -1.67 0.00"], "nearest_slab_atoms_ang": ["Ru 3.07 -2.13 -2.28", "Ru -3.07 2.13 -2.28", "Ru -3.07 -2.13 -2.28", "Ru 3.07 2.13 -2.28", "Ru 0.00 2.11 -2.16", "Ru 0.00 -2.11 -2.16", "Al -1.50 0.00 -2.37", "Al 1.50 0.00 -2.37", "Al -1.48 -4.18 -2.27", "Al 1.48 4.18 -2.27", "Al 1.48 -4.18 -2.27", "Al -1.48 4.18 -2.27"]}}, "lone_adatom": {"binding_against_the_free_atom_eV": {"PBEsol": 4.2, "r²SCAN+rVV10": 3.87, "RPBE": 3.22}, "in_PBEsol": {"each_atom's_nearest_in_the_slab_ang": ["Ru 2.64, Ru 2.64, Al 3.04, Al 3.04"], "heights_over_the_clean_slab's_highest_atom_but_H_ang": [2.16], "largest_move_of_a_slab_atom_but_H_ang": 0.11, "bader_charge_e": 0.13, "atoms'_Hirshfeld_moments_muB": [0.0], "moment_of_the_cell_muB": 0.0, "work_function_eV": 4.48}}, "free_atom's_unpaired_electrons": {"PBEsol": 3.0, "r²SCAN+rVV10": 3.0, "RPBE": 3.0}, "clean_slab_in_PBEsol": {"work_function_eV": 4.78}, "other_runs": "Those of the lone adatom, the clean slab and the other references are in this pair's record of two atoms, and each smaller cluster's in its own.", "notes_on_the_results": {"doubts": ["The program questioned the state or energy of the lone adatom in r²SCAN+rVV10 (unconfirmed_state), the heaped cluster of 3 in r²SCAN+rVV10 (unconfirmed_state), the flat cluster in r²SCAN+rVV10 (unconfirmed_state) and the clean slab in r²SCAN+rVV10 (lower_energy_magnetic_state).", "The clean slab is magnetic in r²SCAN+rVV10, which may be an artefact, and the energies there include whatever of that magnetism the metal quenches."]}, "run_times": ["relaxations with a learned potential, and not DFT, 4 runs (68 atoms): 1 to 15 s each on one shared H100.", "search for a cluster's structures on the learned potential PET-MAD-S v1.6.0 (68 atoms): 219 s on 8 vCPUs (Intel Xeon).", "search for a cluster's structures on the learned potential PET-OMat-S v1.0.0 (68 atoms): 247 s on 8 vCPUs (Intel Xeon).", "PBEsol points of a first look at a cluster, in the DFT code, 7 runs (68 atoms): 9 to 10 s each on one H100.", "PBEsol points of a first look at a cluster (first steps chosen on PET-MAD-S v1.6.0, corrected to them), in the DFT code, 4 runs (68 atoms): 16 to 17 s each on one H100.", "PBEsol points of a first look at a cluster (first steps chosen on PET-OMat-S v1.0.0, corrected to them), in the DFT code, 3 runs (68 atoms): 15 to 17 s each on one H100.", "PBEsol points that relax a cluster, with the search for lower states (first steps chosen on PET-OMat-S v1.0.0, corrected to them), in the DFT code (68 atoms): 24 s on one H100.", "PBEsol points that relax a cluster, with the search for lower states, in the DFT code (68 atoms): 47 s on one H100.", "PBEsol points that relax a cluster (first steps chosen on PET-OMat-S v1.0.0, corrected to them), in the DFT code (68 atoms): 29 s on one H100.", "PBEsol points that relax a cluster (first steps chosen on PET-MAD-S v1.6.0, corrected to them), in the DFT code (68 atoms): 27 s on one H100.", "r²SCAN+rVV10 points that relax a cluster, with the search for lower states (first steps chosen on PET-OMat-S v1.0.0, corrected to them), in the DFT code (68 atoms): 70 s on one H100.", "RPBE points that relax a cluster, with the search for lower states (first steps chosen on PET-OMat-S v1.0.0, corrected to them), in the DFT code (68 atoms): 24 s on one H100.", "PBEsol single points of a cluster lifted off its slab, with the search for lower states, in the DFT code (4 atoms): 9 s on one H100."]}